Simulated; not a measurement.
{"material": "amorphous Si₈₀Sc₂₀ oxynitride with 22% N", "family": "silicate, aluminate and oxynitride glasses", "design": {"Al": 0, "Mg": 0, "Sr": 0, "La": 0, "Y": 0, "Sc": 20, "Ta": 0, "Ti": 0, "nitrogen": 22}, "nominal_atomic_percent": {"Si": 29.5, "Sc": 7.38, "O": 49.24, "N": 13.89}, "method": "One small cell of this glass, which a learned potential quenched from the melt. r²SCAN in the DFT code relaxed the atoms without spin, in a cell whose volume the potential had set, and HSE06 was run on the result. A gap lies between a cell's highest filled and lowest empty levels at Γ, so tail and defect states count. The formation energy is from the elements' crystals and O₂ and N₂ molecules, with no correction. The quench is many orders of magnitude faster than any real melt's, and the glass has no hydrogen or pores, so a deposited film may be denser or lighter. This composition may crystallise, unmix or lose nitrogen when it is really melted.", "check_against_measurements": "None of these values has been checked against measurements.", "atoms_in_the_cell": {"N": 12, "O": 41, "Sc": 6, "Si": 25}, "shows_crystalline_order": false, "formation_energy_ev_per_atom": -2.528, "r2scan_gap_ev": 2.82, "hse06_gap_ev": 3.975, "relaxation": {"converged": true, "steps": 13, "energy_change_ev": -0.396, "largest_force_left_ev_per_angstrom": 0.02}, "structure_from_the_learned_potential": {"cubic_cell_side_angstrom": 10.393, "positions_angstrom": {"N": [[1.011, 1.847, 4.291], [5.319, 9.263, 4.505], [2.595, 10.058, 5.749], [4.593, 5.294, 2.374], [7.973, 5.247, 9.87], [6.374, 7.184, 8.803], [2.526, 2.589, 6.272], [0.712, 9.179, 8.041], [6.077, 4.519, 7.653], [7.915, 0.29, 5.882], [4.875, 8.969, 9.953], [6.786, 4.981, 4.577]], "O": [[9.649, 3.626, 3.961], [7.951, 8.416, 4.539], [4.408, 4.883, 9.778], [8.663, 0.937, 2.61], [3.952, 0.061, 1.606], [0.765, 2.874, 0.942], [3.075, 7.943, 1.296], [7.497, 0.333, 0.307], [3.822, 2.67, 1.881], [9.285, 7.63, 9.726], [7.146, 4.442, 1.986], [1.903, 7.564, 6.187], [8.66, 8.408, 7.215], [4.965, 0.539, 6.504], [8.158, 1.559, 8.39], [8.555, 2.685, 0.439], [0.331, 5.362, 10.16], [4.981, 3.278, 5.388], [4.517, 8.416, 7.076], [6.217, 3.154, 10.05], [1.738, 1.263, 8.423], [6.009, 1.286, 2.665], [9.232, 6.287, 1.73], [2.407, 4.775, 1.205], [9.604, 6.389, 5.021], [10.331, 9.309, 5.451], [8.294, 5.498, 7.151], [2.816, 4.049, 3.946], [9.809, 2.213, 6.465], [2.122, 9.918, 10.273], [3.404, 5.139, 6.362], [10.048, 0.518, 9.924], [3.414, 7.025, 8.896], [1.884, 3.802, 8.946], [0.384, 4.433, 6.191], [3.747, 1.272, 4.052], [6.521, 6.966, 2.936], [7.254, 2.688, 6.082], [0.091, 6.547, 7.671], [4.143, 2.601, 8.464], [6.893, 9.248, 2.213]], "Sc": [[2.247, 6.192, 7.485], [6.832, 8.59, 10.348], [8.757, 5.486, 3.533], [10.226, 2.173, 2.581], [6.095, 1.054, 5.085], [3.844, 6.28, 0.622]], "Si": [[9.737, 5.691, 6.437], [6.094, 5.354, 3.066], [8.716, 9.217, 5.752], [4.318, 1.288, 2.525], [1.323, 9.048, 6.307], [9.872, 8.004, 8.212], [7.42, 3.924, 0.419], [8.346, 1.632, 6.76], [7.295, 0.434, 1.997], [4.337, 9.547, 5.91], [5.166, 3.778, 8.935], [7.146, 5.706, 8.348], [3.426, 3.83, 5.468], [8.63, 1.319, 9.905], [4.799, 7.882, 8.584], [2.579, 2.563, 8.019], [3.485, 9.298, 0.545], [2.387, 1.252, 5.095], [0.164, 3.023, 5.259], [6.337, 4.082, 5.953], [3.405, 4.149, 2.427], [1.316, 4.111, 0.105], [6.541, 8.436, 3.709], [9.325, 6.12, 0.147], [1.066, 0.026, 9.182]]}}, "structure_relaxed_by_dft": {"cubic_cell_side_angstrom": 10.393, "positions_angstrom": {"N": [[1.004, 1.877, 4.331], [5.282, 9.215, 4.536], [2.547, 10.101, 5.684], [4.565, 5.302, 2.427], [7.937, 5.292, 9.9], [6.361, 7.279, 8.753], [2.578, 2.585, 6.33], [0.786, 9.138, 7.934], [6.12, 4.583, 7.65], [7.778, 0.239, 5.989], [4.87, 9.181, 9.788], [6.81, 4.969, 4.583]], "O": [[9.577, 3.603, 3.954], [7.905, 8.426, 4.52], [4.545, 4.93, 9.821], [8.63, 0.89, 2.694], [3.896, 0.148, 1.56], [0.786, 2.743, 1.041], [3.432, 7.986, 1.326], [7.558, 0.346, 0.338], [3.829, 2.701, 1.928], [9.43, 7.541, 9.655], [7.144, 4.455, 1.994], [1.765, 7.674, 5.783], [8.733, 8.345, 7.169], [4.879, 0.409, 6.572], [8.134, 1.598, 8.417], [8.593, 2.713, 0.46], [0.293, 5.185, 10.178], [4.948, 3.344, 5.438], [4.229, 8.262, 7.02], [6.268, 3.134, 10.041], [1.948, 1.113, 8.427], [6.004, 1.278, 2.671], [9.284, 6.272, 1.716], [2.348, 4.71, 1.281], [9.608, 6.346, 5.033], [10.215, 9.485, 5.378], [8.399, 5.614, 7.257], [2.791, 4.053, 4.017], [9.738, 2.123, 6.425], [2.054, 9.74, 10.3], [3.354, 5.191, 6.421], [10.08, 0.541, 9.819], [3.44, 7.078, 9.021], [1.934, 3.593, 9.087], [0.332, 4.352, 6.19], [3.784, 1.302, 4.078], [6.537, 6.945, 2.936], [7.195, 2.67, 6.109], [0.303, 6.539, 7.587], [4.24, 2.632, 8.447], [6.828, 9.25, 2.188]], "Sc": [[2.501, 6.684, 7.24], [6.719, 8.687, 10.3], [8.754, 5.515, 3.536], [10.196, 2.128, 2.641], [5.981, 1.018, 5.179], [3.708, 6.192, 0.631]], "Si": [[9.814, 5.677, 6.455], [6.079, 5.344, 3.082], [8.638, 9.225, 5.743], [4.326, 1.308, 2.534], [1.222, 9.137, 6.124], [9.968, 7.94, 8.144], [7.423, 3.941, 0.439], [8.267, 1.609, 6.782], [7.289, 0.426, 2.023], [4.233, 9.484, 5.869], [5.226, 3.81, 8.945], [7.172, 5.777, 8.363], [3.393, 3.879, 5.541], [8.659, 1.352, 9.909], [4.77, 7.937, 8.578], [2.668, 2.501, 8.066], [3.53, 9.349, 0.511], [2.403, 1.312, 5.108], [0.075, 3.001, 5.256], [6.333, 4.096, 5.957], [3.393, 4.152, 2.506], [1.304, 3.964, 0.163], [6.492, 8.42, 3.691], [9.362, 6.079, 0.136], [1.11, 10.343, 9.138]]}}, "run_times": ["a learned potential's quench at 7 K/ps in LAMMPS, 4 melts to a run, 4 runs (399 to 401 atoms): 3,797 to 4,930 s each on 4 vCPUs (AMD EPYC).", "a learned potential's quench of 6 small cells in LAMMPS (84 atoms): 305 s on 4 vCPUs (AMD EPYC).", "r²SCAN relaxation, 6 runs (76 to 84 atoms): 24 to 64 s each on 16 vCPUs (AMD EPYC, Intel Xeon).", "r²SCAN single point, 6 runs (76 to 84 atoms): 6 to 14 s each on 16 vCPUs (AMD EPYC, Intel Xeon).", "HSE06 single point, 6 runs (76 to 84 atoms): 14 to 35 s each on 16 vCPUs (AMD EPYC, Intel Xeon)."]}